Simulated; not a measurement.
{"material": "Cmcm MgTi₂O₅(001) on Pmn2₁ AgCu₂PS₄(010)", "family": "junctions of semiconductors and insulators", "design": {"substrate": "AgCu2PS4", "film": "MgTi2O5", "fit": 1}, "method": "One abrupt interface between two stoichiometric slabs in vacuum, at 0 K, with the film strained to the substrate. Indices are on the axes of each space group's standard setting. Each crystal was relaxed beforehand in r²SCAN+rVV10 in VASP. The learned potential PET-MAD ranked its faces and endings, and with D3 chose the arrangement, and but for magnetic metals and some other magnets set the film's thinning and inner displacements and each slab's far face, which DFT holds as they are. r²SCAN+rVV10 in our DFT code (PAW, 480 eV, dipole correction) relaxed up to 6 Å on each side of the interface, and the same atoms of each slab alone, for up to three pairs of endings. The values are those of the pair with the highest work of separation less the cost of its two cuts, which is the potential's less what the bare slabs gain in DFT. Band edges are those of the unstrained bulk crystals in HSE06, plus any spin–orbit shift from r²SCAN in VASP, lined up by the atoms' potentials in each slab's middle, and followed to the interface along any field there.", "check_against_measurements": {"summary": "The valence offsets were compared with published measurements on 103 pairs, whatever face was measured, and the conduction offsets on 40, many of them derived from measured gaps. They were 0.91 and 0.93 eV off (root mean square). Half of the valence offsets were within 0.38 eV, but 19 missed by over 1 eV, and the worst by 3.9 eV. Sorted afterwards, those with a face that is said to be made neutral by a partly filled plane, or with a warning of a field, did no better than predicting no change, and those with a gap of over 6 eV were about 1.2 eV off. The work and the dipole are unchecked. About a fifth of the library was added after this comparison: most of its magnets, ordered alloys and semimetals, every crystal of over 24 atoms, and those with Pr, Nd or a noble gas.", "properties": {"valence offset": {"bar": "missed, with a mean error in a change of 0.92 eV, against a bar of 0.35 and 1.76 for predicting no change", "least_change_taken_as_resolved": "0.95 eV"}, "conduction offset": {"bar": "missed, with a mean error in a change of 0.70 eV, against a bar of 0.35 and 1.42 for predicting no change", "least_change_taken_as_resolved": "0.95 eV"}}}, "known_limit": "Our DFT code often warns that a k-mesh, which is shifted off Γ, lacks the crystal's symmetry. For 107 bulk crystals with that warning, the HSE06 gaps were within 0.1 eV of VASP's. Its effect on the slabs is untested.", "warnings": ["Nothing tests how far the two crystals would react in time, or whether this interface could be grown. Other faces, endings or oxygen contents can give very different values."], "substrate": {"formula": "AgCu2PS4", "space_group": "Pmn2_1", "lattice_lengths_A": [7.581, 6.244, 6.148], "face": "(010)", "cells_in_the_ending": 1, "outer_planes_before_relaxing": "Cu₂S₂, PS at 0.8 Å, AgS at 1.2 Å, AgS at 3.0 Å", "on_the_relaxed_bare_face": "each element's outermost atom lies at a depth of 0.0 Å for S, 0.8 Å for Cu, 0.9 Å for P and 1.2 Å for Ag", "hse06_gap_eV": 2.49, "r2scan_rvv10_gap_without_spin_orbit_coupling_eV": 1.58, "spin_orbit_coupling_included": true, "bare_ionisation_energy_eV": 5.96, "bare_electron_affinity_eV": 3.46}, "film": {"formula": "MgTi2O5", "space_group": "Cmcm", "lattice_lengths_A": [3.732, 9.705, 9.969], "face": "(001)", "cells_in_the_ending": 1, "outer_planes_before_relaxing": "MgO, O at 1.4 Å, TiO at 1.8 Å", "on_the_relaxed_bare_face": "each element's outermost atom lies at a depth of 0.0 Å for O, 0.1 Å for Mg and 1.7 Å for Ti", "note": "The lattice lengths are the unstrained crystal's, and the bare levels the strained film's.", "hse06_gap_eV": 4.45, "r2scan_rvv10_gap_without_spin_orbit_coupling_eV": 3.23, "spin_orbit_coupling_included": false, "bare_ionisation_energy_eV": 6.09, "bare_electron_affinity_eV": 1.64}, "fit": "5 cells of MgTi₂O₅(001) on 2 of AgCu₂PS₄(010), with [310] along [100], in 93.2 Å² and 256 atoms; the film is strained by +4.7% and −1.6% in the plane and −1.1% along its normal", "values": {"valence_offset_eV": -0.78, "conduction_offset_eV": 1.18, "work_of_separation_J_per_m2": 0.41, "shortest_distance_across_A": 1.95, "interface_dipole_eV": -0.64, "alignment": "straddling (type I), with the lower conduction edge in AgCu₂PS₄ and the higher valence edge in AgCu₂PS₄"}, "standard_errors": {}, "definitions": {"valence_offset_eV": "The film's valence edge less the substrate's.", "conduction_offset_eV": "The film's conduction edge less the substrate's.", "work_of_separation_J_per_m2": "The energy to part the interface into two relaxed slabs, with the film still strained.", "shortest_distance_across_A": "The shortest distance between an atom of the substrate and one of the film.", "interface_dipole_eV": "How far joining raises the film's levels against the substrate's, from where a common vacuum level puts them."}, "search": ["the learned potential PET-MAD, with D3's dispersion, relaxed 32 placings of 2 pairs of endings, and has a work of separation of 0.52 J/m² for this one", "AgCu₂PS₄ ends, before relaxing and in one cell of its face, in Cu₂S₂, PS at 0.8 Å, AgS at 1.2 Å, AgS at 3.0 Å", "MgTi₂O₅ ends, before relaxing and in one cell of its face, in MgO, O at 1.4 Å, TiO at 1.8 Å"], "other_endings": ["in the same DFT with MgTi₂O₅ ending in O, TiO at 0.5 Å, TiO at 1.8 Å, O at 2.3 Å, which ranks 0.08 J/m² behind: valence offset −2.08 eV, conduction offset −0.12 eV, dipole +0.02 eV and work of separation 0.34 J/m², with a bare ionisation energy of 8.05 eV for MgTi₂O₅ and O–Cu nearest across (its joined cell's furthest atom, of Cu, moved 0.69 Å)"], "bonding": "shortest distance across 1.95 Å (O–Cu, the film's atom first); contacts within 1.17 times their covalent radii and 0.7 Å of both atoms' shortest: O–Cu 1.1 per nm² at 1.95 Å, Mg–S 5.4 per nm² at 2.72–2.84 Å, Mg–Cu 1.1 per nm² at 3.09 Å", "structure": {"cell_A": [[0.0, 7.581, 0.0], [-12.296, 0.0, 0.0], [0.0, 0.0, 50.4]], "symbols": "S S Cu Cu S P Ag S S Ag P S Cu Cu S S S S Cu Cu S P Ag S S Ag P S Cu Cu S S S S Cu Cu S P Ag S S Ag P S Cu Cu S S S S Cu Cu S P Ag S S Ag P S Cu Cu S S S S Cu Cu S P Ag S S Ag P S Cu Cu S S S S Cu Cu S P Ag S S Ag P S Cu Cu S S O Ti O O Ti O Mg O O Ti O O Ti O Mg O O Ti O O Ti O Mg O O Ti O O Ti O Mg O O Ti O O Ti O Mg O O Ti O O Ti O Mg O O Ti O O Ti O Mg O O Ti O O Ti O Mg O O Ti O O Ti O Mg O O Ti O O Ti O Mg O O Ti O O Ti O Mg O O Ti O O Ti O Mg O O Ti O O Ti O Mg O O Ti O O Ti O Mg O O Ti O O Ti O Mg O O Ti O O Ti O Mg O O Ti O O Ti O Mg O O Ti O O Ti O Mg O O Ti O O Ti O Mg O O Ti O O Ti O Mg O", "substrate_atoms": 96, "positions_from_the_learned_potential_A": [[-0.81, 2.13, 6.57], [-0.81, 5.48, 6.58], [-2.88, 1.99, 7.37], [-2.89, 5.6, 7.37], [-4.13, 3.8, 7.08], [-0.05, 3.8, 7.48], [-6.21, 0.01, 7.81], [-3.68, 0.01, 7.99], [-0.53, 3.79, 9.54], [-3.07, 3.79, 9.55], [-3.1, 0.0, 9.99], [-1.04, 7.58, 10.18], [-6.14, 1.93, 10.71], [-6.14, 5.64, 10.72], [-3.87, 1.7, 10.89], [-3.87, 5.89, 10.89], [-0.79, 2.12, 12.88], [-0.79, 5.47, 12.88], [-3.04, 1.88, 13.02], [-3.04, 5.71, 13.02], [-4.11, 3.79, 13.61], [-0.02, 3.79, 13.82], [-6.14, 0.0, 14.07], [-3.64, 0.0, 14.17], [-0.56, 3.79, 15.82], [-3.06, 3.79, 15.92], [-3.1, 0.0, 16.17], [-1.04, 0.0, 16.38], [-6.12, 1.92, 16.97], [-6.12, 5.67, 16.97], [-3.86, 1.68, 17.12], [-3.86, 5.91, 17.12], [-0.79, 2.08, 19.1], [-0.79, 5.46, 19.09], [-3.07, 1.85, 19.29], [-3.04, 5.68, 19.22], [-4.11, 3.79, 19.82], [-0.02, 3.77, 19.99], [-6.1, 0.07, 20.46], [-3.6, 7.52, 20.38], [-0.64, 3.78, 21.98], [-3.15, 3.25, 22.1], [-3.06, 7.31, 22.38], [-0.98, 7.42, 22.65], [-5.81, 1.87, 22.71], [-6.12, 5.62, 23.41], [-3.79, 1.3, 23.51], [-3.79, 5.57, 23.12], [-6.96, 2.13, 6.57], [-6.96, 5.48, 6.58], [-9.03, 1.99, 7.37], [-9.03, 5.6, 7.37], [-10.28, 3.8, 7.08], [-6.2, 3.8, 7.48], [-0.06, 0.01, 7.81], [-9.83, 0.01, 7.99], [-6.68, 3.79, 9.54], [-9.22, 3.79, 9.55], [-9.24, 0.0, 9.99], [-7.18, 7.58, 10.18], [-12.28, 1.93, 10.71], [-12.29, 5.64, 10.72], [-10.02, 1.7, 10.89], [-10.02, 5.89, 10.89], [-6.93, 2.12, 12.88], [-6.93, 5.47, 12.88], [-9.19, 1.88, 13.02], [-9.19, 5.71, 13.02], [-10.26, 3.79, 13.61], [-6.17, 3.79, 13.82], [-12.28, 0.0, 14.07], [-9.79, 0.0, 14.17], [-6.71, 3.79, 15.82], [-9.21, 3.79, 15.92], [-9.25, 0.0, 16.17], [-7.19, 0.0, 16.38], [-12.27, 1.92, 16.97], [-12.27, 5.67, 16.97], [-10.01, 1.68, 17.12], [-10.01, 5.91, 17.12], [-6.93, 2.15, 19.15], [-6.91, 5.53, 19.16], [-9.18, 1.87, 19.23], [-9.19, 5.7, 19.28], [-10.26, 3.78, 19.82], [-6.16, 3.84, 20.08], [-12.17, 7.55, 20.31], [-9.65, 0.02, 20.45], [-6.71, 3.83, 22.13], [-9.23, 4.13, 22.13], [-9.24, 0.19, 22.5], [-7.16, 0.07, 22.84], [-12.23, 1.74, 22.52], [-11.91, 5.65, 22.6], [-10.13, 1.91, 23.18], [-9.97, 6.12, 23.54], [-3.27, 5.72, 43.83], [-6.93, 5.24, 43.14], [-5.32, 4.03, 43.25], [-5.52, 6.39, 42.11], [-4.02, 5.09, 42.18], [-7.53, 4.73, 41.54], [-6.35, 5.71, 40.21], [-4.56, 4.65, 40.26], [-7.54, 4.81, 38.91], [-3.92, 5.16, 38.43], [-5.52, 6.41, 38.4], [-5.26, 4.1, 37.17], [-6.88, 5.36, 37.13], [-3.25, 5.7, 36.65], [-4.41, 4.8, 35.32], [-6.22, 5.84, 35.32], [-3.25, 5.71, 33.98], [-6.88, 5.36, 33.5], [-5.27, 4.1, 33.47], [-5.52, 6.41, 32.23], [-3.92, 5.16, 32.2], [-7.54, 4.8, 31.72], [-6.38, 5.69, 30.35], [-4.58, 4.66, 30.41], [-7.51, 4.73, 28.99], [-3.9, 5.22, 28.59], [-5.48, 6.42, 28.55], [-5.29, 4.11, 27.34], [-6.86, 5.28, 27.22], [-3.25, 5.78, 26.79], [-4.4, 4.81, 25.62], [-6.16, 5.84, 25.43], [-5.73, 1.17, 43.83], [-9.39, 0.69, 43.14], [-7.78, 7.06, 43.25], [-7.98, 1.84, 42.11], [-6.48, 0.54, 42.18], [-9.99, 0.18, 41.54], [-8.81, 1.16, 40.21], [-7.02, 0.1, 40.26], [-10.0, 0.26, 38.91], [-6.38, 0.61, 38.43], [-7.98, 1.86, 38.4], [-7.72, 7.13, 37.17], [-9.34, 0.81, 37.13], [-5.71, 1.16, 36.65], [-6.87, 0.25, 35.32], [-8.68, 1.29, 35.32], [-5.71, 1.16, 33.98], [-9.33, 0.81, 33.5], [-7.72, 7.13, 33.47], [-7.98, 1.86, 32.23], [-6.38, 0.61, 32.2], [-10.0, 0.26, 31.72], [-8.81, 1.14, 30.38], [-7.01, 0.1, 30.4], [-9.93, 0.15, 29.08], [-6.35, 0.62, 28.57], [-7.96, 1.84, 28.55], [-7.69, 7.06, 27.34], [-9.23, 0.77, 27.25], [-5.69, 1.18, 26.72], [-6.9, 0.17, 25.58], [-8.52, 1.34, 25.66], [-10.65, 7.23, 43.83], [-2.01, 6.76, 43.14], [-0.4, 5.55, 43.25], [-0.6, 0.32, 42.11], [-11.4, 6.6, 42.18], [-2.61, 6.25, 41.54], [-1.43, 7.23, 40.21], [-11.94, 6.17, 40.26], [-2.62, 6.32, 38.91], [-11.29, 6.67, 38.43], [-0.6, 0.34, 38.4], [-0.35, 5.61, 37.17], [-1.96, 6.88, 37.13], [-10.63, 7.22, 36.65], [-11.79, 6.32, 35.32], [-1.3, 7.36, 35.32], [-10.63, 7.23, 33.98], [-1.96, 6.88, 33.5], [-0.35, 5.61, 33.47], [-0.6, 0.34, 32.23], [-11.3, 6.67, 32.2], [-2.62, 6.32, 31.72], [-1.44, 7.23, 30.38], [-11.94, 6.17, 30.41], [-2.57, 6.26, 29.09], [-11.27, 6.7, 28.58], [-0.57, 0.35, 28.57], [-0.34, 5.58, 27.36], [-1.86, 6.88, 27.26], [-10.62, 7.24, 26.77], [-11.81, 6.26, 25.61], [-1.16, 7.44, 25.64], [-8.19, 4.2, 43.83], [-11.85, 3.72, 43.14], [-10.24, 2.51, 43.25], [-10.44, 4.87, 42.11], [-8.94, 3.57, 42.18], [-0.15, 3.22, 41.54], [-11.27, 4.2, 40.21], [-9.48, 3.14, 40.26], [-0.16, 3.29, 38.91], [-8.84, 3.64, 38.43], [-10.44, 4.89, 38.4], [-10.18, 2.58, 37.17], [-11.8, 3.84, 37.13], [-8.17, 4.19, 36.65], [-9.33, 3.28, 35.32], [-11.13, 4.33, 35.32], [-8.17, 4.19, 33.98], [-11.79, 3.84, 33.5], [-10.18, 2.58, 33.47], [-10.44, 4.89, 32.23], [-8.84, 3.64, 32.2], [-0.16, 3.29, 31.72], [-11.31, 4.19, 30.36], [-9.48, 3.13, 30.39], [-0.15, 3.23, 29.05], [-8.87, 3.64, 28.57], [-10.42, 4.88, 28.54], [-10.2, 2.54, 27.38], [-11.76, 3.82, 27.22], [-8.2, 4.19, 26.69], [-9.44, 3.13, 25.59], [-11.07, 4.33, 25.56], [-0.81, 2.69, 43.83], [-4.47, 2.21, 43.14], [-2.86, 1.0, 43.25], [-3.06, 3.36, 42.11], [-1.56, 2.05, 42.18], [-5.07, 1.7, 41.54], [-3.89, 2.68, 40.21], [-2.1, 1.62, 40.26], [-5.08, 1.77, 38.91], [-1.46, 2.12, 38.43], [-3.06, 3.37, 38.4], [-2.81, 1.06, 37.17], [-4.42, 2.33, 37.13], [-0.79, 2.67, 36.65], [-1.95, 1.77, 35.32], [-3.76, 2.81, 35.32], [-0.79, 2.68, 33.98], [-4.42, 2.33, 33.5], [-2.81, 1.06, 33.47], [-3.06, 3.38, 32.23], [-1.46, 2.13, 32.2], [-5.08, 1.77, 31.72], [-3.92, 2.68, 30.37], [-2.11, 1.63, 30.4], [-5.08, 1.75, 29.05], [-1.48, 2.16, 28.58], [-3.05, 3.39, 28.56], [-2.83, 1.05, 27.38], [-4.36, 2.34, 27.24], [-0.82, 2.69, 26.73], [-2.05, 1.68, 25.61], [-3.63, 2.97, 25.64]], "relaxed_positions_A": [[-0.81, 2.13, 6.57], [-0.81, 5.48, 6.58], [-2.88, 1.99, 7.37], [-2.89, 5.6, 7.37], [-4.13, 3.8, 7.08], [-0.05, 3.8, 7.48], [-6.21, 0.01, 7.81], [-3.68, 0.01, 7.99], [-0.53, 3.79, 9.54], [-3.07, 3.79, 9.55], [-3.1, 0.0, 9.99], [-1.04, 7.58, 10.18], [-6.14, 1.93, 10.71], [-6.14, 5.64, 10.72], [-3.87, 1.7, 10.89], [-3.87, 5.89, 10.89], [-0.79, 2.12, 12.88], [-0.79, 5.47, 12.88], [-3.04, 1.88, 13.02], [-3.04, 5.71, 13.02], [-4.11, 3.79, 13.61], [-0.02, 3.79, 13.82], [-6.14, 0.0, 14.07], [-3.64, 0.0, 14.17], [-0.56, 3.79, 15.82], [-3.06, 3.79, 15.92], [-3.1, 0.0, 16.17], [-1.04, 0.0, 16.38], [-6.12, 1.92, 16.97], [-6.12, 5.67, 16.97], [-3.86, 1.68, 17.12], [-3.86, 5.91, 17.12], [-0.78, 2.07, 19.1], [-0.79, 5.46, 19.09], [-3.04, 1.86, 19.28], [-3.03, 5.68, 19.23], [-4.11, 3.79, 19.82], [-0.03, 3.77, 20.01], [-6.14, 0.04, 20.45], [-3.63, 7.53, 20.37], [-0.64, 3.77, 21.99], [-3.16, 3.3, 22.15], [-3.1, 7.33, 22.38], [-1.0, 7.42, 22.63], [-5.84, 1.83, 22.73], [-6.22, 5.52, 23.5], [-3.79, 1.32, 23.51], [-3.83, 5.6, 23.12], [-6.96, 2.13, 6.57], [-6.96, 5.48, 6.58], [-9.03, 1.99, 7.37], [-9.03, 5.6, 7.37], [-10.28, 3.8, 7.08], [-6.2, 3.8, 7.48], [-0.06, 0.01, 7.81], [-9.83, 0.01, 7.99], [-6.68, 3.79, 9.54], [-9.22, 3.79, 9.55], [-9.24, 0.0, 9.99], [-7.18, 7.58, 10.18], [-12.28, 1.93, 10.71], [-12.29, 5.64, 10.72], [-10.02, 1.7, 10.89], [-10.02, 5.89, 10.89], [-6.93, 2.12, 12.88], [-6.93, 5.47, 12.88], [-9.19, 1.88, 13.02], [-9.19, 5.71, 13.02], [-10.26, 3.79, 13.61], [-6.17, 3.79, 13.82], [-12.28, 0.0, 14.07], [-9.79, 0.0, 14.17], [-6.71, 3.79, 15.82], [-9.21, 3.79, 15.92], [-9.25, 0.0, 16.17], [-7.19, 0.0, 16.38], [-12.27, 1.92, 16.97], [-12.27, 5.67, 16.97], [-10.01, 1.68, 17.12], [-10.01, 5.91, 17.12], [-6.92, 2.14, 19.15], [-6.91, 5.52, 19.16], [-9.18, 1.88, 19.25], [-9.18, 5.7, 19.28], [-10.26, 3.78, 19.82], [-6.16, 3.83, 20.1], [-12.21, 7.54, 20.31], [-9.69, 0.02, 20.43], [-6.72, 3.81, 22.14], [-9.24, 4.09, 22.16], [-9.26, 0.17, 22.48], [-7.18, 0.04, 22.8], [-12.24, 1.73, 22.53], [-11.95, 5.65, 22.62], [-10.14, 1.89, 23.18], [-9.98, 6.1, 23.52], [-3.27, 5.72, 43.85], [-6.93, 5.24, 43.16], [-5.32, 4.03, 43.27], [-5.52, 6.39, 42.13], [-4.02, 5.09, 42.2], [-7.53, 4.73, 41.56], [-6.35, 5.71, 40.23], [-4.56, 4.65, 40.28], [-7.53, 4.81, 38.93], [-3.91, 5.16, 38.45], [-5.52, 6.41, 38.42], [-5.26, 4.1, 37.18], [-6.87, 5.36, 37.15], [-3.25, 5.7, 36.67], [-4.41, 4.8, 35.33], [-6.21, 5.84, 35.33], [-3.25, 5.71, 34.0], [-6.87, 5.36, 33.52], [-5.26, 4.1, 33.49], [-5.52, 6.41, 32.25], [-3.92, 5.16, 32.22], [-7.53, 4.8, 31.74], [-6.38, 5.7, 30.39], [-4.57, 4.67, 30.41], [-7.51, 4.74, 29.02], [-3.9, 5.21, 28.62], [-5.49, 6.42, 28.57], [-5.3, 4.11, 27.35], [-6.86, 5.28, 27.28], [-3.26, 5.79, 26.8], [-4.41, 4.8, 25.65], [-6.16, 5.86, 25.42], [-5.73, 1.17, 43.85], [-9.39, 0.69, 43.16], [-7.78, 7.06, 43.27], [-7.98, 1.84, 42.13], [-6.48, 0.54, 42.2], [-9.99, 0.19, 41.56], [-8.81, 1.16, 40.23], [-7.02, 0.1, 40.28], [-9.99, 0.26, 38.93], [-6.37, 0.61, 38.45], [-7.97, 1.86, 38.42], [-7.72, 7.13, 37.18], [-9.33, 0.81, 37.15], [-5.71, 1.16, 36.67], [-6.87, 0.25, 35.33], [-8.67, 1.29, 35.33], [-5.71, 1.16, 34.0], [-9.33, 0.81, 33.52], [-7.72, 7.13, 33.49], [-7.98, 1.86, 32.25], [-6.37, 0.61, 32.22], [-9.99, 0.26, 31.74], [-8.82, 1.14, 30.4], [-7.01, 0.11, 30.4], [-9.94, 0.17, 29.08], [-6.36, 0.62, 28.6], [-7.96, 1.85, 28.56], [-7.7, 7.07, 27.35], [-9.24, 0.77, 27.27], [-5.68, 1.17, 26.73], [-6.91, 0.17, 25.62], [-8.52, 1.35, 25.66], [-10.65, 7.23, 43.85], [-2.01, 6.76, 43.16], [-0.4, 5.55, 43.27], [-0.6, 0.32, 42.13], [-11.39, 6.6, 42.2], [-2.61, 6.25, 41.56], [-1.43, 7.23, 40.23], [-11.94, 6.17, 40.28], [-2.62, 6.32, 38.93], [-11.29, 6.67, 38.45], [-0.6, 0.34, 38.42], [-0.34, 5.61, 37.18], [-1.96, 6.88, 37.15], [-10.63, 7.22, 36.67], [-11.79, 6.32, 35.33], [-1.3, 7.36, 35.33], [-10.63, 7.23, 34.0], [-1.95, 6.88, 33.52], [-0.34, 5.61, 33.49], [-0.6, 0.34, 32.25], [-11.29, 6.68, 32.22], [-2.62, 6.32, 31.74], [-1.44, 7.23, 30.41], [-11.93, 6.18, 30.41], [-2.58, 6.27, 29.1], [-11.28, 6.7, 28.61], [-0.58, 0.35, 28.58], [-0.35, 5.59, 27.38], [-1.88, 6.88, 27.28], [-10.61, 7.25, 26.77], [-11.83, 6.26, 25.65], [-1.17, 7.45, 25.65], [-8.19, 4.2, 43.85], [-11.84, 3.72, 43.16], [-10.24, 2.51, 43.27], [-10.44, 4.87, 42.13], [-8.94, 3.57, 42.2], [-0.15, 3.22, 41.56], [-11.27, 4.2, 40.23], [-9.48, 3.14, 40.28], [-0.16, 3.29, 38.93], [-8.83, 3.64, 38.45], [-10.43, 4.89, 38.42], [-10.18, 2.58, 37.18], [-11.79, 3.84, 37.15], [-8.17, 4.19, 36.67], [-9.33, 3.28, 35.33], [-11.13, 4.33, 35.33], [-8.17, 4.19, 34.0], [-11.79, 3.85, 33.52], [-10.18, 2.58, 33.49], [-10.43, 4.89, 32.25], [-8.83, 3.64, 32.22], [-0.16, 3.29, 31.74], [-11.3, 4.19, 30.39], [-9.48, 3.14, 30.39], [-0.14, 3.24, 29.06], [-8.89, 3.63, 28.6], [-10.42, 4.88, 28.56], [-10.19, 2.55, 27.39], [-11.76, 3.82, 27.24], [-8.19, 4.21, 26.71], [-9.43, 3.15, 25.63], [-11.07, 4.35, 25.56], [-0.81, 2.69, 43.85], [-4.47, 2.21, 43.16], [-2.86, 1.0, 43.27], [-3.06, 3.36, 42.13], [-1.56, 2.05, 42.2], [-5.07, 1.7, 41.56], [-3.89, 2.68, 40.23], [-2.1, 1.62, 40.28], [-5.08, 1.77, 38.93], [-1.46, 2.12, 38.45], [-3.06, 3.37, 38.42], [-2.8, 1.06, 37.18], [-4.41, 2.33, 37.15], [-0.79, 2.67, 36.67], [-1.95, 1.77, 35.33], [-3.75, 2.81, 35.33], [-0.79, 2.68, 34.0], [-4.41, 2.33, 33.52], [-2.8, 1.06, 33.49], [-3.06, 3.38, 32.25], [-1.46, 2.13, 32.22], [-5.08, 1.77, 31.74], [-3.92, 2.68, 30.39], [-2.1, 1.64, 30.41], [-5.08, 1.76, 29.06], [-1.48, 2.16, 28.61], [-3.05, 3.4, 28.57], [-2.83, 1.06, 27.39], [-4.37, 2.33, 27.26], [-0.81, 2.7, 26.74], [-2.04, 1.69, 25.64], [-3.64, 2.96, 25.64]], "largest_force_eV_per_A": 0.023}, "run_times": ["structure search with the learned potential PET-MAD and D3 (256 atoms): 752 s on 16 vCPUs (AMD EPYC).", "r²SCAN+rVV10 potentials and edges of a bulk crystal in our DFT code, 2 runs (16 atoms): 9 to 15 s each on 16 vCPUs (AMD EPYC, Intel Xeon).", "HSE06 band edges of a bulk crystal in our DFT code, 2 runs (16 atoms): 15 to 21 s each on 16 vCPUs (AMD EPYC, Intel Xeon).", "r²SCAN+rVV10 relaxation of a slab in our DFT code, 5 runs (96 to 256 atoms): 98 to 1,588 s each on 16 vCPUs (AMD EPYC, Intel Xeon).", "r²SCAN+rVV10 single point of a slab in our DFT code, 5 runs (96 to 256 atoms): 108 to 695 s each on 16 vCPUs (AMD EPYC, Intel Xeon)."]}